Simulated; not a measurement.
{"series": "The ideal strength of MAX-phase crystals in shear on (0 0 0 1) along [2 -1 -1 0]", "what_changes": "the crystal", "about": "These values are gathered from the members' own records, and the series may have further members that aren't given here. A pair of members is compared in the methods that have both. The methods disagree on it if two put it in opposite orders, each by more than any stated margin, and it's otherwise too close to tell if one is within that margin. Signs are counted likewise. A percentage is null where the mean size is within the margin. Agreement between methods doesn't show that they're right.", "quantities": [{"quantity": "the peak stress, in GPa", "methods_and_checks": ["The ideal strength is the first peak of the true stress against the engineering strain, along a path that keeps the cell's periodicity and the symmetry that the load leaves. It is an upper bound for a crystal with no defects, and real ones usually fail far below it. Each functional followed its own path in VASP 6.6.1 (a patched build). On the cases calculated so far, the main method missed its check against published measurements, most of them taken from abstracts or at second hand: a crystal's lowest limit in shear differed from the stress at an indenter's first pop-in by 38% (1.9 GPa) at the median of 22 crystals, and was the higher in 12, and the order was right in 83% of the pairs whose measurements differ by over 30%."], "members": [{"member": "MAX-phase Ti2AlC", "r2SCAN": 11.3, "PBEsol": 10.8, "RPBE": 9.87}, {"member": "MAX-phase Ti2AlN", "r2SCAN": 14.5, "PBEsol": 13.6, "RPBE": 12.6}, {"member": "MAX-phase V2AlC", "r2SCAN": 16.0, "PBEsol": 15.4, "RPBE": 13.8}], "agreement": {"margin": 0.2, "all methods": {"on_each_member's_sign": {"agree": 3, "disagree": 0}, "on_each_pair's_order": {"agree": 3, "disagree": 0}}, "PBEsol against r2SCAN": {"on_each_member's_sign": {"agree": 3, "disagree": 0}, "on_each_pair's_order": {"agree": 3, "disagree": 0}, "mean_difference": -0.667, "mean_absolute_difference_as_percent_of_the_mean_size": 4.8, "mean_absolute_difference_in_changes_between_members_as_percent_of_their_mean_size": 8.5}, "RPBE against r2SCAN": {"on_each_member's_sign": {"agree": 3, "disagree": 0}, "on_each_pair's_order": {"agree": 3, "disagree": 0}, "mean_difference": -1.84, "mean_absolute_difference_as_percent_of_the_mean_size": 13.2, "mean_absolute_difference_in_changes_between_members_as_percent_of_their_mean_size": 16.4}}}, {"quantity": "the strain at the peak, in per cent", "methods_and_checks": ["The ideal strength is the first peak of the true stress against the engineering strain, along a path that keeps the cell's periodicity and the symmetry that the load leaves. It is an upper bound for a crystal with no defects, and real ones usually fail far below it. Each functional followed its own path in VASP 6.6.1 (a patched build). On the cases calculated so far, the main method missed its check against published measurements, most of them taken from abstracts or at second hand: a crystal's lowest limit in shear differed from the stress at an indenter's first pop-in by 38% (1.9 GPa) at the median of 22 crystals, and was the higher in 12, and the order was right in 83% of the pairs whose measurements differ by over 30%."], "members": [{"member": "MAX-phase Ti2AlC", "r2SCAN": 14.0, "PBEsol": 14.0, "RPBE": 14.0}, {"member": "MAX-phase Ti2AlN", "r2SCAN": 15.4, "PBEsol": 15.1, "RPBE": 15.2}, {"member": "MAX-phase V2AlC", "r2SCAN": 14.0, "PBEsol": 14.0, "RPBE": 14.0}], "agreement": {"margin": 2.0, "all methods": {"on_each_member's_sign": {"agree": 3, "disagree": 0}, "on_each_pair's_order": {"agree": 0, "disagree": 0, "too_close_to_tell": 3}}, "PBEsol against r2SCAN": {"on_each_member's_sign": {"agree": 3, "disagree": 0}, "on_each_pair's_order": {"agree": 0, "disagree": 0, "too_close_to_tell": 3}, "mean_difference": -0.1, "mean_absolute_difference_as_percent_of_the_mean_size": 0.7, "mean_absolute_difference_in_changes_between_members_as_percent_of_their_mean_size": null}, "RPBE against r2SCAN": {"on_each_member's_sign": {"agree": 3, "disagree": 0}, "on_each_pair's_order": {"agree": 0, "disagree": 0, "too_close_to_tell": 3}, "mean_difference": -0.0667, "mean_absolute_difference_as_percent_of_the_mean_size": 0.5, "mean_absolute_difference_in_changes_between_members_as_percent_of_their_mean_size": null}}}]}